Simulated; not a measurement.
{"property": "how strain changes a point defect's energies", "host": "β-Ga2O3", "formula": "Ga2O3", "defect": "S on a site of O paired with S on a site of O", "symbol": "S_O–S_O", "method": "Plane-wave PAW DFT, in a supercell of 170 sites with one k-point away from Γ, Gaussian smearing of 0.01 eV and no symmetry, at 0 K and without vibrations, dispersion or spin–orbit coupling. Each charge starts from its own lowest site, structure and spin, which a search of many sites, rebonded shapes and random moves had found in r²SCAN and HSE06, without strain and with an older build. HSE06 relaxed the atoms to 0.005 eV/Å without strain, and to 0.01 at each strain of the series. DD-r²SCAN and r²SCAN each moved the atoms again, without strain. Each method has its own lattice and elastic constants, and its cutoff's middle is 510 eV in HSE06, 570 eV in DD-r²SCAN and 570 eV in r²SCAN. DD-r²SCAN is a dielectric-dependent global hybrid on r²SCAN, whose 26.5% of exact exchange is the inverse of r²SCAN's optical permittivity. G₀W₀ gives only the slope of the host's gap, on r²SCAN's orbitals and lattice and among 4×2×2 k-points, and warned that its gap or screening isn't converged. Each relaxed cell was searched for lower electronic states. A strained one starts from the unstrained structure and magnetic order, so another form may come lower under strain. Dipoles come from the stress less the perfect supercell's, averaged over the defect's own symmetry. Charged formation energies have Kumagai and Oba's correction, with r²SCAN's static permittivity and its slope in the strain. Their dipoles take the band edge's own slope, in place of the program's estimated offset.", "known_error": "Against measurements, and as a share of their mean size, HSE06 missed the volumes of 12 dopants in Si, Ge, GaAs and diamond by 20% on average, the pressure shifts of 16 levels in Si, Ge, GaAs and InP by 19%, and the traceless dipoles of 6 defects in Si and diamond by 26%, with every clear sign right. Most of those levels' shifts are largely the band's own. No other host was checked, and so no oxide or nitride.", "definitions": "Strain and stress are positive in tension. The conventional cell's a lies along x and its b in the plane of x and y, and tensors are listed as xx, yy, zz, yz, xz and xy. The elastic dipole is minus the formation energy's slope in the strain, with the atoms' chemical potentials fixed. The relaxation volume is that energy's slope in the pressure, where 1 Å³ is 6.24 meV/GPa. It's the crystal's change of volume at a fixed number of sites. An atom's listed neighbours are only its nearest, and may leave out bonds that are over about a tenth longer. A charged defect's values depend on where its electrons go, and have the Fermi level tied to the valence band's top unless they name the conduction band. Where a strain splits either edge, dipoles and slopes take its mean, while the series takes the highest valence state and the lowest conduction one. Under biaxial strain the crystal is a film on the named plane with a free face, and under uniaxial stress a bar along the named direction with free sides, both by linear elasticity. The values hold only for the printed form and its copies under the host's symmetry. Any form on an unlike site or along an unlike bond wasn't strained, though it can lie close in energy and have slopes of the other sign.", "notes": ["At the charge 0: In the search this pair lay above its separated parts at every Fermi level, so it isn't bound, and would last only while they can't move.", "By the search it can also take the charge +4, at which it wasn't strained."], "host_crystal": {"space_group": "C2/m", "a_b_c_Å": {"HSE06": [12.279, 3.042, 5.808], "DD-r²SCAN": [12.163, 3.017, 5.77], "r²SCAN": [12.256, 3.04, 5.809]}, "β_in_HSE06_degrees": 103.8, "volume_per_atom_Å3": {"HSE06": 10.53, "DD-r²SCAN": 10.28, "r²SCAN": 10.51}, "bulk_modulus_GPa": {"HSE06": 181, "DD-r²SCAN": 197, "r²SCAN": 181}, "elastic_constants_in_HSE06_GPa": {"C11": 246, "C12": 127, "C13": 135, "C15": -19, "C22": 357, "C23": 81, "C25": 14, "C33": 358, "C35": 8, "C44": 52, "C46": 18, "C55": 76, "C66": 99}, "band_gap_eV": {"HSE06": 4.19, "DD-r²SCAN": 5.74, "r²SCAN": 3.02}, "gap_under_pressure_meV_per_GPa": {"HSE06": 46.3, "DD-r²SCAN": 44.7, "r²SCAN": 45.0, "G₀W₀": 53.8}, "dipole_to_add_per_unit_charge_for_the_conduction_band_in_HSE06_eV": [8.4, 7.8, 9.0, 0.0, -0.6, 0.0]}, "states": [{"charge": 2, "net_spin_μB": 0, "structure_in_HSE06": {"point_group_within_0.1_Å": "-1", "in_words": "One S has 1 S at 2.04 Å and 2 Ga at 2.27 to 2.36 Å, and lies 0.56 Å from a site of O, which in the perfect crystal has 3 neighbours at a mean 1.91 Å. A second has the same distances. The host's other largest moves are Ga by 0.55 Å and Ga by 0.55 Å.", "nearest_atoms_Å": ["S -0.77 0.56 0.32", "S 0.81 -0.56 -0.32", "Ga -1.85 0.73 -1.68", "Ga 1.88 -0.73 1.68", "Ga 1.66 0.94 -1.94", "Ga -1.62 -0.93 1.94"]}, "Bader_charges_and_volumes_in_HSE06": "S -0.53 e and 18.3 Å³; S -0.53 e and 18.3 Å³; the perfect host's Ga +2.01 e and 7.7 Å³; the perfect host's O -1.34 e and 12.4 Å³", "elastic_dipole_eV": {"HSE06": [15.1, 22.5, 32.2, 1.0, 4.1, 5.0], "DD-r²SCAN": [16.6, 24.5, 34.5, 0.8, 4.6, 5.4], "r²SCAN": [15.1, 22.5, 32.0, 0.8, 3.9, 5.2]}, "relaxation_volume_Å3": {"HSE06": 19.5, "DD-r²SCAN": 19.3, "r²SCAN": 19.4}, "relaxation_volume_with_the_Fermi_level_at_the_conduction_band_Å3": {"HSE06": 34.3, "DD-r²SCAN": 33.7, "r²SCAN": 33.8}, "slopes_of_the_formation_energy": {"meV_per_%_of_biaxial_strain": {"(0 0 1)": {"HSE06": -186, "DD-r²SCAN": -201, "r²SCAN": -181}}, "meV_per_%_of_strain_under_uniaxial_stress": {"[1 0 0]": {"HSE06": 5, "DD-r²SCAN": 1, "r²SCAN": 6}}}}, {"charge": 0, "net_spin_μB": 0, "structure_in_HSE06": {"point_group_within_0.1_Å": "m", "in_words": "One S has 3 Ga at 2.18 to 2.32 Å, and lies 0.44 Å from a site of O, which in the perfect crystal has 3 neighbours at a mean 1.91 Å. One S has 3 Ga at 2.18 to 2.33 Å, and lies 0.44 Å from a site of O, which in the perfect crystal has 3 neighbours at a mean 1.91 Å.", "nearest_atoms_Å": ["S 0.00 -1.57 0.01", "S 0.00 1.57 -0.01", "Ga -0.96 -1.53 -1.96", "Ga -0.96 1.54 -1.97", "Ga -0.79 -3.20 1.35", "Ga -0.79 3.20 1.33", "Ga -0.83 0.00 1.49"]}, "Bader_charges_and_volumes_in_HSE06": "S -1.01 e and 20.0 Å³; S -1.01 e and 20.0 Å³", "elastic_dipole_eV": {"HSE06": [18.6, 24.3, 35.5, 0.0, -0.4, 0.0], "DD-r²SCAN": [20.7, 27.0, 38.3, 0.0, -0.5, 0.0], "r²SCAN": [19.5, 25.0, 35.5, 0.0, -0.5, 0.0]}, "relaxation_volume_Å3": {"HSE06": 22.0, "DD-r²SCAN": 22.1, "r²SCAN": 22.5}, "slopes_of_the_formation_energy": {"meV_per_%_of_biaxial_strain": {"(0 0 1)": {"HSE06": -213, "DD-r²SCAN": -235, "r²SCAN": -221}}, "meV_per_%_of_strain_under_uniaxial_stress": {"[1 0 0]": {"HSE06": 0, "DD-r²SCAN": -3, "r²SCAN": -4}}}}], "levels": [{"transition": "(+2/0)", "notes": ["These charges' lowest forms are different centres, on unlike sites, along unlike axes or with their parts exchanged. So this level and its shifts hold only if the defect can move from one to the other."], "above_the_valence_band_eV": {"HSE06": 2.12, "DD-r²SCAN": 2.81, "r²SCAN": 1.24}, "growth_of_its_distance_from_the_valence_band_meV_per_GPa": {"HSE06": 8, "DD-r²SCAN": 9, "r²SCAN": 10}, "growth_of_its_distance_from_the_conduction_band_meV_per_GPa": {"HSE06": 38, "DD-r²SCAN": 36, "r²SCAN": 35}}], "agreement_of_the_methods": "Each of the defect's volumes and slopes has 3 methods. Of the 7 that aren't close to zero, they agree on every sign, and their range is a median 8% of the largest size. They agree on the order of the charges' volumes.", "series_in_HSE06": {"hydrostatic_pressure": {"volume_change_%": [-1.5, 0.0, 1.5], "pressure_GPa": [2.8, 0.0, -2.63], "band_gap_eV": [4.316, 4.19, 4.065], "charge_+2": {"change_in_formation_energy_meV": [331, 0, -326], "the_same_at_the_conduction_band_meV": [583, 0, -577], "mean_distance_from_S_to_its_1_nearest_S_Å": [2.038, 2.042, 2.047]}, "charge_0": {"change_in_formation_energy_meV": [379, 0, -368], "mean_distance_from_S_to_its_3_nearest_Ga_Å": [2.245, 2.254, 2.262]}, "(+2/0)_between_different_centres_above_the_valence_band_eV": [2.14, 2.116, 2.095]}, "biaxial_strain_on_(0 0 1)": {"strain_%": [-2.0, -1.0, 0.0, 1.0, 2.0], "stress_GPa": [-7.17, -3.62, 0.0, 3.62, 7.17], "volume_change_per_unit_strain": 1.39, "band_gap_eV": [4.386, 4.293, 4.19, 4.038, 3.861], "rise_of_the_valence_top_beyond_its_mean_slope_meV": [-2, -1, 0, 41, 98], "charge_+2": {"change_in_formation_energy_meV": [382, 185, 0, -98, -162], "the_same_at_the_conduction_band_meV": [774, 391, 0, -402, -821], "mean_distance_from_S_to_its_1_nearest_S_Å": [2.038, 2.04, 2.042, 2.045, 2.047]}, "charge_0": {"change_in_formation_energy_meV": [448, 218, 0, -211, -421], "mean_distance_from_S_to_its_3_nearest_Ga_Å": [2.253, 2.253, 2.254, 2.255, 2.257]}, "(+2/0)_between_different_centres_above_the_valence_band_eV": [2.148, 2.132, 2.116, 2.059, 1.986]}, "uniaxial_stress_along_[1 0 0]": {"strain_%": [-1.0, 0.0, 1.0], "stress_GPa": [-1.6, 0.0, 1.59], "volume_change_per_unit_strain": 0.39, "band_gap_eV": [4.221, 4.19, 4.157], "charge_+2": {"change_in_formation_energy_meV": [-7, 0, 10], "the_same_at_the_conduction_band_meV": [54, 0, -57], "mean_distance_from_S_to_its_1_nearest_S_Å": [2.042, 2.042, 2.043]}, "charge_0": {"change_in_formation_energy_meV": [0.0, 0, 0], "mean_distance_from_S_to_its_3_nearest_Ga_Å": [2.256, 2.254, 2.251]}, "(+2/0)_between_different_centres_above_the_valence_band_eV": [2.119, 2.116, 2.111]}}, "run_times": ["HSE06 relaxation and search for lower states of the perfect supercell, in the DFT code (170 atoms): 29 s on one H200.", "HSE06 relaxation and search for lower states, in the DFT code, 2 runs (170 atoms): 29 to 36 s each on one H100.", "HSE06 relaxations and searches for lower states under strain of the perfect supercell, in the DFT code, 2 runs (170 atoms): 53 to 57 s each on one H200.", "HSE06 relaxations and searches for lower states under strain of the perfect supercell, in the DFT code (170 atoms): 91 s on one H100.", "HSE06 relaxations and searches for lower states under strain, in the DFT code, 2 runs (170 atoms): 192 to 210 s each on one H100.", "DD-r²SCAN relaxation and search for lower states of the perfect supercell, in the DFT code (170 atoms): 42 s on one H200.", "DD-r²SCAN relaxation and search for lower states, in the DFT code, 2 runs (170 atoms): 40 to 52 s each on one H100.", "r²SCAN relaxation and search for lower states of the perfect supercell, in the DFT code (170 atoms): 139 s on 8 vCPUs (AMD EPYC).", "r²SCAN relaxation and search for lower states, in the DFT code, 2 runs (170 atoms): 214 to 225 s each on 8 vCPUs (AMD EPYC 9755)."]}